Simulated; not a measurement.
{"subject": "Diffusion of Al along the coincidence interface of Rh(111) with O-terminated α-quartz SiO2(0001)", "series": ["Solutes and the host's own atoms diffusing along the coincidence interface of Rh(111) with O-terminated α-quartz SiO2(0001), in which the moving element changes", "Diffusion of Al along interfaces of Rh (fcc), in which the liner or cap changes"], "method": "Plane-wave PAW r²SCAN, at a cutoff of 540 eV, with no spin–orbit coupling, zero-point energy, tunnelling or entropy. The periodic cell has 160 sites and one defect, 9.7 Å from its images. Its size is fixed, as are the atoms at its second interface, 14.8 Å away through the Rh and 11.1 Å on the other side. The perfect crystal's cell has 108 sites, and meshes that are about as dense. A learned potential proposed the defect's forms and the hops between them, some of several atoms at once, from 4.5 Å into the Rh, where heights are negative, to 1.0 Å beyond the interface. The guest wasn't tried on the sites of the SiO2 or inside that, where it may lie lower. An optimiser of ours then relaxed on r²SCAN's forces the forms that might be lowest, and the forms and saddles of the lowest routes, aiming at 0.03 eV/Å, on 6 k-points and with a Gaussian smearing of 0.25 eV. Those runs had no spin. It passed by those of the host's hops that the potential, corrected by the case's DFT results, put about 0.3 eV or more under their route's top. Hops in which atoms pass from site to site in a ring round the cell were left out. Each relaxed hop was traced from end to end, in steps that move no atom by more than about 1 Å, so a short one may have no points but its ends and its top. No frequencies were calculated. Each energy is a single point on 28 k-points, with a search for lower electronic states, extrapolated from a smearing of 0.15 eV. There the program solves a few k-points and interpolates to the rest, and the search's trials take a coarser mesh. The other methods are such single points on r²SCAN's deciding structures, on 28 k-points, scaled to their own volume of Rh: PBEsol (510 eV, lengths × 0.9943) and RPBE (510 eV, lengths × 1.0142). Lengths, charges and moments are r²SCAN's. A route is a chain of hops that carries Al on without end, at least partly along the named direction, and its migration barrier is its highest point over that defect's lowest form. A guest and its vacancy or extra atom travel together, within about half the cell's width, so routes on which they part are left out. Each activation energy counts from the lowest state in its own cell, so where the interface binds the mover it can have a higher one than the crystal and still carry more. An activation energy adds the cost of forming that defect from the lowest state of Al in the same cell, with the host's atoms taken from or given to the perfect crystal.", "known_errors": "In random cases without a gap, a second search, twice as hard and on another potential, changed the easiest direction's value by 0.03 eV on average (2% of the mean value), and by over 0.1 eV in 4 of 32, and the other direction's by 0.02 eV on average (1% of the mean value), and by over 0.1 eV in 3 of 32. In tests, mostly of metals' grain boundaries, a new search in a cell of about twice the area changed the easiest direction's value by 0.15 eV on average (8% of the mean value), and by over 0.1 eV in 7 of 12, and the other direction's by 0.13 eV on average (6% of the mean value), and by over 0.1 eV in 3 of 11. One ordered boundary or interface at 0 K isn't a real one, which is more disordered and has many routes.", "lab_check": "This sort missed its lab check, of activation energies along wires' interfaces. Differences between liners or caps were off by 0.39 eV, or 128% of their measured size. Real liners and caps are often amorphous, and ours are crystals.", "clean_interface": {"method": "r²SCAN", "surface_cells_of_wire_and_partner": [13, 4], "angle_between_their_shortest_lattice_vectors_deg": 13.9, "wire_strain_percent": 0, "partner_principal_strains_percent": [-1.5, -1.5], "wire_thickness_A": 14.8, "partner_thickness_A": 11.1, "wire_atoms_in_a_full_layer": 13, "wire_atoms_added_at_the_interface": 1, "wires_outer_layers": [{"atoms": 1, "spacing_from_the_partners_first_layer_A": -0.61}, {"atoms": 13, "spacing_from_the_partners_first_layer_A": 1.71}], "pairs_across_the_interface": {"Rh-O": {"shortest_A": 1.97, "within_2.5_A": {"pairs_per_nm2": 20.9, "mean_A": 2.13}}, "Rh-Si": {"shortest_A": 2.73, "within_3.04_A": {"pairs_per_nm2": 3.7, "mean_A": 2.9}}}, "work_of_parting_one_layer_within_the_wire_J_m2": 4.72, "found_by": "learned potentials' searches over translations and the number of the wire's atoms, with the lowest forms relaxed in r²SCAN. The orientation and termination were chosen, and the interface was kept sharp."}, "doubts": ["Some of these results are doubtful; see the notes after them."], "in_the_perfect_crystal": [{"defect": "Al on a site", "searched": {"PET-MAD": {"starts": 5, "forms": 1}, "r²SCAN": {"forms": 1}}, "forms": [{"form": "A", "Al": {"neighbours_A": {"Rh": [2.68, 2.68, 2.68, 2.68, 2.68, 2.68, 2.68, 2.68, 2.68, 2.68, 2.68, 2.68]}, "next_atom_beyond_those_A": 3.79, "Voronoi_volume_A3": 13.6, "from_the_nearest_Rh_site_A": 0.0, "Bader_charge_e": 2.13}, "over_the_lowest_form_eV": {"r²SCAN": 0.0}}], "lowest_form_over_the_lowest_state_of_Al_here_eV": {"r²SCAN": 0.0, "PBEsol": 0.0, "RPBE": 0.0}}, {"defect": "Al in place of Rh, with one Rh vacancy", "searched": {"PET-MAD": {"starts": 20, "forms": 4, "paths": 9}, "r²SCAN": {"forms": 3, "paths": 2}}, "forms": [{"form": "A", "Al": {"neighbours_A": {"Rh": [2.66, 2.66, 2.66, 2.66, 2.68, 2.68, 2.68, 2.69, 2.69, 2.69, 2.7, 2.74]}, "next_atom_beyond_those_A": 3.76, "Voronoi_volume_A3": 13.7, "from_the_nearest_Rh_site_A": 0.05, "Bader_charge_e": 2.12}, "emptiest_Rh_site_before_it_was_emptied": {"neighbours_A": {"Rh": [2.69, 2.69, 2.69, 2.69, 2.69, 2.69, 2.69, 2.69, 2.69, 2.69, 2.69, 2.69]}, "next_atom_beyond_those_A": 3.8, "Voronoi_volume_A3": 13.7}, "nearest_atom_to_that_site_now_A": 2.64, "Al_to_that_A": 5.33, "over_the_lowest_form_eV": {"r²SCAN": 0.0}}, {"form": "B", "Al": {"neighbours_A": {"Rh": [2.63, 2.63, 2.63, 2.64, 2.67, 2.67, 2.71, 2.71, 2.71, 2.71, 2.74]}, "next_atom_beyond_those_A": 3.72, "Voronoi_volume_A3": 14.6, "from_the_nearest_Rh_site_A": 0.06, "Bader_charge_e": 2.07}, "emptiest_Rh_site_before_it_was_emptied": {"neighbours_A": {"Rh": [2.69, 2.69, 2.69, 2.69, 2.69, 2.69, 2.69, 2.69, 2.69, 2.69, 2.69, 2.69]}, "next_atom_beyond_those_A": 3.8, "Voronoi_volume_A3": 13.7}, "nearest_atom_to_that_site_now_A": 2.62, "Al_to_that_A": 2.62, "over_the_lowest_form_eV": {"r²SCAN": 0.07}}], "lowest_form_over_the_lowest_state_of_Al_here_eV": {"r²SCAN": 1.77, "PBEsol": 2.01, "RPBE": 1.66}, "main_hops": [{"hop": 1, "between_forms": ["B", "B"], "atoms_that_move_A": [["Al", 2.56]], "Al_at_the_top": {"neighbours_A": {"Rh": [2.4, 2.4, 2.4, 2.4]}, "next_atom_beyond_those_A": 2.94, "Voronoi_volume_A3": 16.8, "Bader_charge_e": 2.07}, "top_over_its_two_ends_eV": {"r²SCAN": [0.75, 0.75]}, "top_over_the_lowest_form_eV": {"r²SCAN": 0.82}}, {"hop": 2, "between_forms": ["B", "B"], "atoms_that_move_A": [["Rh", 2.62]], "Rh_at_the_top": {"neighbours_A": {"Al": [2.39], "Rh": [2.44, 2.48, 2.57, 2.79, 2.8, 3.04, 3.04]}, "next_atom_beyond_those_A": 3.39, "Voronoi_volume_A3": 17.2, "Bader_charge_e": -0.33}, "top_over_its_two_ends_eV": {"r²SCAN": [1.63, 1.63]}, "top_over_the_lowest_form_eV": {"r²SCAN": 1.7}}], "lowest_route_in_any_direction": {"hops_in_a_repeat": 4, "repeat_A": 2.69, "highest_hop": 2, "migration_barrier_eV": {"r²SCAN": 1.7, "PBEsol": 1.81, "RPBE": 1.55}}}, {"defect": "Al as an interstitial, or on a site beside an interstitial Rh atom", "not_calculated": "The learned potential put this defect's forms, and any routes that it found, over 1 eV above another's."}], "at_the_interface": [{"defect": "Al on a site", "searched": {"PET-MAD": {"starts": 42, "forms": 27}, "r²SCAN": {"forms": 4}}, "forms": [{"form": "A", "Al": {"height_A": 1.3, "neighbours_A": {"O": [1.74, 1.78, 1.83, 2.14]}, "next_atom_beyond_those_A": 2.52, "Voronoi_volume_A3": 10.2, "from_the_nearest_Rh_site_A": 0.45, "Bader_charge_e": 2.53}, "host_atoms_well_off_their_sites": 4, "over_the_lowest_form_eV": {"r²SCAN": 0.0}}, {"form": "B", "Al": {"height_A": 1.29, "neighbours_A": {"O": [1.75, 1.78, 1.84, 2.1]}, "next_atom_beyond_those_A": 2.51, "Voronoi_volume_A3": 10.2, "from_the_nearest_Rh_site_A": 0.41, "Bader_charge_e": 2.53}, "host_atoms_well_off_their_sites": 2, "over_the_lowest_form_eV": {"r²SCAN": 0.05}}], "lowest_form_over_the_lowest_state_of_Al_here_eV": {"r²SCAN": 0.0, "PBEsol": 0.0, "RPBE": 0.0}}, {"defect": "Al in place of Rh, with one Rh vacancy", "not_calculated": "The learned potential put this defect's forms, and any routes that it found, over 1 eV above another's."}, {"defect": "Al as an interstitial, or on a site beside an interstitial Rh atom", "searched": {"PET-MAD": {"starts": 310, "forms": 118, "paths": 138}, "r²SCAN": {"forms": 15, "paths": 8, "further_tops_looked_at": 15}}, "forms": [{"form": "A", "Al": {"height_A": 1.18, "neighbours_A": {"O": [1.75, 1.76, 1.86, 1.96]}, "next_atom_beyond_those_A": 2.56, "Voronoi_volume_A3": 9.7, "from_the_nearest_Rh_site_A": 2.46, "Bader_charge_e": 2.54}, "over_the_lowest_form_eV": {"r²SCAN": 0.0}}, {"form": "B", "Al": {"height_A": 1.19, "neighbours_A": {"O": [1.74, 1.76, 1.88, 1.95]}, "next_atom_beyond_those_A": 2.52, "Voronoi_volume_A3": 9.6, "from_the_nearest_Rh_site_A": 2.45, "Bader_charge_e": 2.54}, "over_the_lowest_form_eV": {"r²SCAN": 0.23}}, {"form": "C", "Al": {"height_A": 1.09, "neighbours_A": {"O": [1.84, 1.87, 1.96, 1.97]}, "next_atom_beyond_those_A": 2.36, "Voronoi_volume_A3": 9.6, "from_the_nearest_Rh_site_A": 2.1, "Bader_charge_e": 2.49}, "host_atoms_well_off_their_sites": 5, "over_the_lowest_form_eV": {"r²SCAN": 1.01}}], "lowest_form_over_the_lowest_state_of_Al_here_eV": {"r²SCAN": 0.59, "PBEsol": 0.96, "RPBE": 1.1}, "main_hops": [{"hop": 1, "between_forms": ["one that isn't listed", "one that isn't listed"], "atoms_that_move_A": [["Al", 1.56], ["O", 0.97], ["O", 0.92]], "Al_at_the_top": {"height_A": 0.97, "neighbours_A": {"O": [1.71, 1.85]}, "next_atom_beyond_those_A": 2.38, "Voronoi_volume_A3": 11.4, "Bader_charge_e": 2.37}, "top_over_the_lowest_form_eV": {"r²SCAN": 1.67}}, {"hop": 2, "between_forms": ["A", "one that isn't listed"], "atoms_that_move_A": [["Al", 2.44], ["O", 0.92]], "Al_at_the_top": {"height_A": 0.98, "neighbours_A": {"O": [1.7, 1.72]}, "next_atom_beyond_those_A": 2.27, "Voronoi_volume_A3": 11.9, "Bader_charge_e": 2.44}, "top_over_the_lowest_form_eV": {"r²SCAN": 1.7}}, {"hop": 3, "between_forms": ["C", "B"], "atoms_that_move_A": [["Al", 2.16], ["O", 1.1]], "Al_at_the_top": {"height_A": 0.9, "neighbours_A": {"O": [1.76, 1.84]}, "next_atom_beyond_those_A": 2.42, "Voronoi_volume_A3": 11.0, "Bader_charge_e": 2.36}, "top_over_its_two_ends_eV": {"r²SCAN": [0.76, 1.54]}, "top_over_the_lowest_form_eV": {"r²SCAN": 1.77}}], "lowest_route_along_[-101]": {"hops_in_a_repeat": 9, "repeat_A": {"[-101]": 6.72, "[1-21]": 6.98}, "highest_hop": 3, "migration_barrier_eV": {"r²SCAN": 1.77, "PBEsol": 1.43}}, "lowest_route_along_[1-21]": {"hops_in_a_repeat": 9, "repeat_A": {"[-101]": 6.72, "[1-21]": 6.98}, "highest_hop": 3, "migration_barrier_eV": {"r²SCAN": 1.77, "PBEsol": 1.43}}}], "result": {"in the perfect crystal": {"carried_in_r²SCAN_by": "Al in place of Rh, with one Rh vacancy", "activation_energy_eV": {"r²SCAN": 3.47, "PBEsol": 3.81, "RPBE": 3.21}}, "along [-101]": {"carried_in_r²SCAN_by": "Al as an interstitial, or on a site beside an interstitial Rh atom", "activation_energy_eV": {"r²SCAN": 2.36, "PBEsol": 2.4, "RPBE": 2.68}}, "along [1-21]": {"carried_in_r²SCAN_by": "Al as an interstitial, or on a site beside an interstitial Rh atom", "activation_energy_eV": {"r²SCAN": 2.36, "PBEsol": 2.4, "RPBE": 2.68}}, "segregation_energy_eV_negative_if_bound": {"r²SCAN": -2.57, "PBEsol": -2.48, "RPBE": -2.66}, "easiest_direction_less_the_perfect_crystal_eV": {"r²SCAN": -1.1, "PBEsol": -1.41}, "with_the_segregation_energy_counted": {"about": "That difference plus the segregation energy is the change in the activation energy of the flux of Al, while it's dilute and in equilibrium with the perfect crystal. A strongly bound one soon fills its sites, and then gains less.", "easiest_direction_less_the_perfect_crystal_eV": {"r²SCAN": -3.67, "PBEsol": -3.89}}, "log10_rates": {"about": "The common logarithm of (kT/h) exp(−E/kT), per second, with that activation energy as E. The prefactor is assumed, and entropies and correlation are left out, so it may be off by a few powers of ten.", "at_100_C": {"perfect crystal": {"r²SCAN": -34.0, "PBEsol": -38.6, "RPBE": -30.5, "spread": 8.1}}, "at_400_C": {"perfect crystal": {"r²SCAN": -12.8, "PBEsol": -15.4, "RPBE": -10.9, "spread": 4.5}}}}, "structures": {"of": "Al as an interstitial, or on a site beside an interstitial Rh atom, at the interface, relaxed in r²SCAN", "cell_A": [[9.4058, 2.3273, 0.0], [-6.7184, 6.982, 0.0], [1.2485, 0.1723, 25.9086]], "interface_at_z_A": 12.95, "symbols": "Si Si Si Si O O O O O O O O Rh Rh Rh Rh Rh Rh Rh Rh Rh Rh Rh Rh Rh O O O O O O O O Si Si Si Si O O O O O O O O Si Si Si Si O O O O O O O O Si Si Si Si O O O O O O O O Si Si Si Si O O O O O O O O Rh Rh Rh Rh Rh Rh Rh Rh Rh Rh Rh Rh Rh Rh Rh Rh Rh Rh Rh Rh Rh Rh Rh Rh Rh Rh Rh Rh Rh Rh Rh Rh Rh Rh Rh Rh Rh Rh Rh Rh Rh Rh Rh Rh Rh Rh Rh Rh Rh Rh Rh Rh Rh Rh Rh Rh Rh Rh Rh Rh Rh Rh Rh Rh Rh Rh Rh Rh Rh Rh Rh Rh Rh Rh Rh Rh Rh Rh Rh Al", "lowest_form_A": [[6.76, 2.8, 22.11], [3.54, 5.82, 22.06], [2.09, 1.31, 22.21], [-1.37, 5.14, 22.06], [6.55, 1.61, 23.21], [3.37, 4.38, 22.75], [-4.51, 6.91, 23.08], [-1.42, 3.8, 22.94], [-1.53, 6.42, 23.09], [1.36, 2.38, 23.24], [3.61, 6.9, 23.31], [6.4, 4.16, 22.87], [-2.98, 6.44, 24.56], [2.43, 1.87, 24.94], [1.06, 4.14, 24.84], [-0.33, 6.39, 24.82], [5.12, 1.81, 24.82], [3.71, 4.15, 24.73], [2.33, 6.46, 24.86], [1.05, 8.77, 24.84], [6.4, 4.16, 24.82], [5.03, 6.44, 24.83], [3.72, 8.83, 24.82], [-0.25, 1.8, 24.83], [-1.66, 4.07, 24.86], [4.99, 1.39, 13.71], [1.41, 4.08, 13.84], [9.5, 1.86, 13.96], [5.98, 5.98, 14.0], [0.45, 6.57, 14.12], [4.44, 3.86, 14.06], [-3.66, 6.28, 14.44], [8.0, 4.09, 14.22], [1.31, 5.37, 14.81], [4.54, 2.46, 14.86], [-3.46, 4.83, 15.09], [9.1, 3.08, 14.91], [5.96, 2.99, 15.6], [2.74, 5.99, 15.27], [0.94, 1.64, 15.42], [-1.87, 4.86, 15.58], [0.6, 4.94, 16.24], [3.51, 1.87, 15.91], [5.08, 6.56, 16.3], [8.4, 2.49, 16.27], [6.93, 2.51, 16.87], [3.55, 6.13, 16.65], [2.04, 1.54, 16.58], [-0.85, 4.7, 16.87], [-0.36, 8.06, 17.28], [3.52, 4.71, 17.43], [-4.77, 7.08, 17.29], [-1.09, 3.22, 17.43], [-1.29, 5.78, 17.98], [1.87, 2.66, 17.73], [3.02, 7.29, 17.64], [6.72, 3.58, 18.04], [-0.89, 7.23, 18.57], [2.6, 3.88, 18.48], [3.76, 8.54, 18.36], [7.39, 4.93, 18.61], [-2.16, 7.97, 19.24], [1.43, 4.8, 19.1], [9.28, 2.4, 19.04], [6.21, 5.95, 18.98], [0.32, 7.1, 19.62], [3.55, 3.36, 19.66], [4.76, 8.03, 19.51], [-1.09, 2.32, 19.9], [1.06, 5.83, 20.29], [4.35, 2.16, 20.36], [5.69, 6.9, 20.18], [9.11, 3.31, 20.36], [5.82, 2.64, 20.8], [2.37, 6.32, 21.06], [1.19, 1.3, 20.87], [-2.48, 5.3, 20.9], [0.08, 5.14, 21.34], [3.57, 1.63, 21.66], [4.9, 5.98, 21.21], [8.28, 2.63, 21.56], [-2.94, 5.53, 1.04], [2.5, 0.87, 1.04], [1.14, 3.21, 1.1], [-0.23, 5.52, 1.02], [-1.56, 7.84, 1.11], [3.81, 3.2, 1.03], [2.46, 5.52, 1.1], [1.14, 7.87, 1.04], [6.51, 3.21, 1.03], [5.13, 5.53, 1.04], [3.83, 7.86, 1.05], [-0.21, 0.86, 1.1], [-1.58, 3.2, 1.1], [-1.58, 4.73, 3.26], [-2.91, 7.06, 3.26], [2.46, 2.41, 3.24], [1.11, 4.75, 3.26], [-0.24, 7.06, 3.24], [5.15, 2.41, 3.26], [3.8, 4.73, 3.24], [2.45, 7.06, 3.27], [7.83, 2.4, 3.24], [6.49, 4.73, 3.25], [-4.26, 4.75, 3.22], [-5.6, 7.06, 3.24], [-0.23, 2.41, 3.25], [-0.25, 3.97, 5.44], [-1.59, 6.29, 5.44], [3.79, 1.64, 5.44], [2.44, 3.96, 5.43], [1.1, 6.3, 5.44], [6.47, 1.64, 5.44], [5.13, 3.96, 5.44], [3.79, 6.29, 5.44], [2.45, 8.62, 5.45], [7.82, 3.96, 5.44], [-2.94, 3.96, 5.44], [-4.28, 6.29, 5.44], [1.11, 1.64, 5.44], [1.08, 3.2, 7.62], [-0.25, 5.52, 7.63], [-1.6, 7.84, 7.63], [3.76, 3.2, 7.64], [2.43, 5.53, 7.64], [1.1, 7.86, 7.64], [6.47, 3.19, 7.64], [5.12, 5.53, 7.62], [3.78, 7.85, 7.64], [-0.25, 0.87, 7.64], [-1.59, 3.18, 7.64], [-2.94, 5.51, 7.64], [2.42, 0.86, 7.63], [2.43, 2.42, 9.83], [1.07, 4.77, 9.81], [-0.28, 7.08, 9.78], [5.11, 2.42, 9.76], [3.73, 4.76, 9.79], [2.4, 7.09, 9.85], [7.78, 2.41, 9.86], [6.44, 4.73, 9.82], [5.1, 7.07, 9.81], [-5.64, 7.06, 9.84], [-0.26, 2.42, 9.8], [-1.61, 4.71, 9.83], [-2.96, 7.06, 9.79], [3.74, 1.63, 11.92], [2.35, 4.03, 12.0], [1.02, 6.39, 12.02], [6.42, 1.7, 11.94], [5.0, 3.96, 11.92], [3.73, 6.31, 11.92], [2.44, 8.64, 12.01], [7.83, 3.98, 12.0], [-2.96, 3.97, 11.94], [-4.29, 6.3, 12.05], [1.1, 1.65, 11.92], [-0.25, 4.0, 11.98], [-1.63, 6.26, 11.89], [-1.59, 6.52, 14.36], [6.25, 4.26, 14.14]], "top_of_the_easiest_route_A": [[6.76, 2.8, 22.11], [3.54, 5.82, 22.06], [2.09, 1.31, 22.21], [-1.37, 5.14, 22.06], [6.55, 1.61, 23.21], [3.37, 4.38, 22.75], [-4.51, 6.91, 23.08], [-1.42, 3.8, 22.94], [-1.53, 6.42, 23.09], [1.36, 2.38, 23.24], [3.61, 6.9, 23.31], [6.4, 4.16, 22.87], [-2.98, 6.44, 24.56], [2.43, 1.87, 24.94], [1.06, 4.14, 24.84], [-0.33, 6.39, 24.82], [5.12, 1.81, 24.82], [3.71, 4.15, 24.73], [2.33, 6.46, 24.86], [1.05, 8.77, 24.84], [6.4, 4.16, 24.82], [5.03, 6.44, 24.83], [3.72, 8.83, 24.82], [-0.25, 1.8, 24.83], [-1.66, 4.07, 24.86], [4.47, 1.52, 13.87], [0.8, 5.1, 13.6], [9.53, 1.82, 14.04], [5.62, 5.74, 13.67], [-0.06, 7.32, 14.76], [3.24, 3.78, 14.25], [-3.88, 6.04, 14.18], [7.92, 3.93, 14.18], [0.84, 5.99, 14.96], [3.97, 2.61, 14.98], [-3.69, 4.54, 14.82], [9.02, 3.0, 14.96], [5.6, 3.02, 15.51], [2.35, 6.34, 15.41], [0.8, 1.62, 15.56], [-2.13, 4.76, 15.41], [0.31, 5.04, 16.19], [3.36, 1.75, 16.19], [4.86, 6.38, 16.09], [8.12, 2.45, 16.22], [6.63, 2.53, 16.8], [3.36, 6.06, 16.62], [1.86, 1.46, 16.76], [-1.15, 4.71, 16.75], [-0.61, 8.12, 17.33], [3.26, 4.56, 17.24], [-4.94, 6.94, 17.33], [-1.27, 3.23, 17.35], [-1.58, 5.8, 17.87], [1.66, 2.54, 17.93], [3.05, 7.08, 17.84], [6.51, 3.62, 17.96], [-1.06, 7.18, 18.56], [2.5, 3.81, 18.48], [3.69, 8.42, 18.48], [7.27, 4.92, 18.55], [-2.27, 7.89, 19.34], [1.4, 4.76, 19.14], [9.2, 2.3, 19.1], [6.13, 5.96, 18.97], [0.21, 7.0, 19.54], [3.59, 3.36, 19.58], [4.74, 8.06, 19.64], [-1.16, 2.26, 19.8], [1.04, 5.83, 20.29], [4.34, 2.17, 20.36], [5.68, 6.89, 20.2], [9.08, 3.31, 20.35], [5.81, 2.63, 20.8], [2.37, 6.33, 21.04], [1.16, 1.32, 20.88], [-2.45, 5.27, 20.88], [0.1, 5.16, 21.39], [3.55, 1.7, 21.69], [4.92, 5.96, 21.25], [8.28, 2.67, 21.59], [-2.9, 5.52, 1.05], [2.53, 0.86, 1.03], [1.18, 3.2, 1.1], [-0.19, 5.51, 1.02], [-1.52, 7.83, 1.11], [3.85, 3.19, 1.03], [2.5, 5.51, 1.1], [1.18, 7.86, 1.04], [6.54, 3.21, 1.03], [5.16, 5.52, 1.04], [3.87, 7.85, 1.05], [-0.17, 0.84, 1.1], [-1.54, 3.19, 1.1], [-1.5, 4.71, 3.26], [-2.83, 7.04, 3.27], [2.54, 2.39, 3.24], [1.19, 4.73, 3.25], [-0.16, 7.04, 3.24], [5.23, 2.39, 3.26], [3.88, 4.72, 3.24], [2.53, 7.04, 3.28], [7.91, 2.39, 3.23], [6.57, 4.71, 3.25], [-4.18, 4.73, 3.23], [-5.52, 7.04, 3.24], [-0.15, 2.39, 3.26], [-0.13, 3.94, 5.44], [-1.47, 6.26, 5.44], [3.9, 1.61, 5.45], [2.56, 3.93, 5.43], [1.23, 6.27, 5.44], [6.59, 1.61, 5.44], [5.25, 3.94, 5.44], [3.9, 6.26, 5.44], [2.57, 8.59, 5.45], [7.94, 3.94, 5.44], [-2.82, 3.94, 5.44], [-4.16, 6.26, 5.45], [1.22, 1.61, 5.44], [1.24, 3.16, 7.62], [-0.09, 5.49, 7.6], [-1.44, 7.81, 7.65], [3.92, 3.16, 7.64], [2.58, 5.49, 7.64], [1.25, 7.82, 7.64], [6.62, 3.15, 7.63], [5.27, 5.49, 7.61], [3.93, 7.82, 7.65], [-0.1, 0.83, 7.64], [-1.43, 3.15, 7.65], [-2.78, 5.48, 7.64], [2.58, 0.83, 7.65], [2.62, 2.38, 9.83], [1.29, 4.69, 9.81], [-0.07, 6.99, 9.78], [5.31, 2.38, 9.79], [3.93, 4.71, 9.78], [2.62, 7.03, 9.89], [8.0, 2.37, 9.83], [6.66, 4.71, 9.77], [5.3, 7.04, 9.8], [-5.45, 7.02, 9.86], [-0.06, 2.4, 9.84], [-1.42, 4.69, 9.85], [-2.77, 7.02, 9.81], [3.98, 1.6, 11.9], [2.71, 3.88, 12.13], [1.3, 6.23, 11.95], [6.7, 1.56, 11.93], [5.32, 3.91, 11.88], [3.98, 6.25, 11.97], [2.63, 8.59, 12.05], [8.05, 3.97, 11.98], [-2.73, 3.93, 11.94], [-4.11, 6.24, 12.05], [1.3, 1.61, 11.95], [-0.02, 3.94, 12.01], [-1.44, 6.27, 11.98], [-1.95, 6.65, 14.45], [6.41, 3.07, 13.86]]}, "notes_on_the_results": {"doubts": ["For Al as an interstitial, or on a site beside an interstitial Rh atom, at the interface: the host can rebuild around it into a structure that is 0.08 eV lower in r²SCAN, at the relaxations' settings. That was set aside, so its forms here are only metastable, and a route through rebuilt ones might have a lower top."]}, "run_times": ["search for forms and paths on the learned potential PET-MAD, 21 runs (107 to 161 atoms): 1 to 3,077 s each on 8 vCPUs (AMD EPYC, AMD EPYC 9755, Intel Xeon).", "search for forms and paths on the learned potential PET-MAD, 4 runs (159 to 161 atoms): 2 to 7,883 s each on 16 vCPUs (AMD EPYC, AMD EPYC 9755, Intel Xeon).", "r²SCAN relaxations of forms, paths and saddles in the DFT code, 33 runs (160 to 161 atoms): 164 to 3,225 s each on 16 vCPUs (AMD EPYC, AMD EPYC 9755, Intel Xeon).", "force constants on the learned potential PET-MAD, from which DFT's optimiser starts (160 atoms): 69 s on 8 vCPUs (AMD EPYC 9755).", "r²SCAN relaxations of forms, paths and saddles in the DFT code (160 atoms): 19 s on one H100.", "r²SCAN single point, with a search for lower electronic states, in the DFT code, 14 runs (107 to 161 atoms): 40 to 69 s each on one H100.", "PBEsol stresses of the perfect crystal, for its lattice, in the DFT code (1 atoms): 6 s on 16 vCPUs (AMD EPYC).", "PBEsol single point, with a search for lower electronic states, in the DFT code, 8 runs (107 to 161 atoms): 22 to 35 s each on one H100.", "RPBE stresses of the perfect crystal, for its lattice, in the DFT code (1 atoms): 5 s on 16 vCPUs (AMD EPYC).", "RPBE single point, with a search for lower electronic states, in the DFT code, 7 runs (107 to 161 atoms): 24 to 49 s each on one H100.", "RPBE single point, with a search for lower electronic states, in the DFT code (160 atoms): 27 s on one H200.", "r²SCAN relaxations of forms, paths and saddles in the DFT code, 5 runs (107 to 108 atoms): 277 to 1,160 s each on 8 vCPUs (AMD EPYC, Intel Xeon).", "PBEsol single point, with a search for lower electronic states, in the DFT code (108 atoms): 224 s on 16 vCPUs (Intel Xeon).", "RPBE single point, with a search for lower electronic states, in the DFT code (108 atoms): 594 s on 16 vCPUs (Intel Xeon).", "r²SCAN single point, with a search for lower electronic states, in the DFT code (108 atoms): 37 s on one H200."]}